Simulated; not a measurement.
{"formula": "Mg4Pd4Si3", "space_group": "C2/c", "property": "plasma frequency and Fermi velocity", "method": {"name": "r²SCAN", "program": "The DFT code and BoltzTraP2 26.3.1", "known_error": "In our tests on 28 metals, its plasma frequencies missed the measured ones by 13% in the median and were mostly too high, most of all in the magnets Fe and FeSn, at 1.7 and 2.6 times the measured."}, "notes": ["BoltzTraP2 interpolated the bands from 11362 irreducible k-points. The sums over the Fermi surface are at 300 K, without spin–orbit coupling. The plasma frequency is Drude's, unscreened. All electrons are taken to have one mean free path λ, which isn't calculated. Correlations that make electrons heavier are left out."], "structure": {"cell": {"a": 20.048, "b": 5.269, "c": 7.268, "beta": 108.23}, "sites": [["Mg", "8f", 0.0673, 0.1357, 0.1674], ["Mg", "8f", 0.17, 0.3722, 0.9054], ["Pd", "8f", 0.0614, 0.362, 0.5147], ["Pd", "8f", 0.2227, 0.1461, 0.3061], ["Si", "4e", 0, 0.652, 0.25], ["Si", "8f", 0.1661, 0.1333, 0.5514]], "relaxed_in": "r²SCAN", "starting_structure": "a guess, made by putting other elements into another crystal's structure, and relaxing or resizing it with learned potentials"}, "values": {"plasma_frequency_eV": 3.29, "rms_fermi_velocity_1e5_m_per_s": 5.51, "resistivity_times_mean_free_path_1e-16_ohm_m2": 27.5, "lowest_plasma_frequency_eV": 2.78, "highest_plasma_frequency_eV": 3.69, "resistivity_times_mean_free_path_along_best_axis_1e-16_ohm_m2": 22.5, "resistivity_times_mean_free_path_along_worst_axis_1e-16_ohm_m2": 34.6}, "ground_state": {"method": "r²SCAN", "program": "dft", "energy_above_hull_meV_per_atom": 0, "magnetic_order": "none"}, "notes_on_the_results": {"notes": ["The plasma frequency is 3.69 eV at 20° from [10−1], 3.33 at 31° from [101] and 2.78 along b, with a root mean square of 3.29. On their own k-mesh, these sums have 0.23 states per eV and atom at the Fermi level.", "The resistivity times λ is 22.5 × 10⁻¹⁶ Ω m² at 19° from [10−1], 27.9 at 32° from [101] and 34.6 along b, with a harmonic mean of 27.5."]}, "run_times": {"this_property": ["r²SCAN single point with band energies, 29 runs (22 atoms, 120 k-points): from 18 s (bands at 70 k-points) to 2.2 min (bands at 812 k-points) on 16 vCPUs, summing to 31 min.", "BoltzTraP2, band interpolation and Boltzmann transport, 4 runs (22 atoms, 7 bands): from 4 s (70 irreducible k-points) to 10 s (1,332 irreducible k-points) on 4 vCPUs (AMD EPYC), summing to 25 s.", "BoltzTraP2, band interpolation and Boltzmann transport, 2 runs (22 atoms, 7 bands): 35 s (3,852 irreducible k-points) and 8.1 min (11,362 irreducible k-points) on 32 vCPUs (AMD EPYC).", "Together these used 13 vCPU-hours."]}}